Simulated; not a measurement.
{"property": "nucleation of a metal on a surface: a small cluster, flat against heaped", "metal": "Ta", "atoms": 2, "substrate": "bare ZrN(100)", "series": ["Ta clusters on bare ZrN(100), by the number of atoms", "Clusters of 2 atoms on bare ZrN(100), by the metal", "Clusters of 2 Ta atoms, by the substrate"], "slab": "The slab was cut from the bulk crystal, with 4 atomic layers. The lowest 2 are held at the bulk's places. Its cell has 104 atoms. ", "method": "Plane-wave PAW DFT, with a dipole correction, a 3×3 k-mesh and 0.15 eV of Gaussian smearing, from which the energies are extrapolated to none. r²SCAN+rVV10 (cutoff 510 eV) chose the structures. RPBE (510 eV) and PBEsol (510 eV) relaxed those again wherever they give a value, with no wider search. All are on r²SCAN+rVV10's lattice. In the DFT code each final energy had a search for lower electronic states with collinear spins, which doesn't try every magnetic order. There is no spin–orbit, zero-point or thermal term, and no vibrations were calculated. The free atom is in each method's lowest state, which needn't be the real atom's.", "search": "The learned potentials PET-MAD-S v1.6.0 and PET-OMat-S v1.0.0 (with D3) and a third one relaxed 350 random, grown and altered starts, and any that split or came within 4.3 Å of its periodic image was dropped. r²SCAN+rVV10 at 450 eV on a 2×2 k-mesh shifted off Γ began to relax 3 of their low structures, and went on with 1, of which 1 had the full settings. A potential also chose some of the relaxations' steps, but every structure here ends on DFT's own forces (at most 0.06 eV/Å, or 0.08 in the other relaxed methods).", "definitions": "A cluster is heaped if an atom sits on top of others, or stands over 1.2 Å above one and clearly further from the slab, so an upright one counts. Any other is called flat, and can be tilted, puckered or even three-dimensional. Either may be a saddle. One under which a bond of the slab has parted counts apart, as reacted. Reactions, alloying and defects weren't searched for. But for their difference, the energies are of the lower of flat and heaped, and a positive binding is a gain.", "known_errors": "This method missed our own marks against measurements. In r²SCAN+rVV10, dimers' binding on metals had a median error of 47% (0.09 eV; always guessing the measured median gives 34%), too strong in 6 of 14, with the right sign in 10 of 11 changes over 0.1 eV. Lone atoms' binding, nearly all on metals, had a median error of 26% (0.53 eV; always guessing the measured median gives 15%), too strong in 21 of 26, with the right sign in 48 of 62 changes over 0.1 eV. Whether the flat cluster of six is the lower gave the observed wetting in 50 of 59 pairs, and wrongly said 'wets' in 9 and 'does not wet' in 0, while guessing that metals alone are wetted gets 50. No nitride, silica or passivated face was among these. A search of twice the effort from another seed, on 25 random pairs of this sort, ended over 0.1 eV lower for 8 of 129 structures and as much higher for 1 (by at most 1.2 eV, or 11% of that one's binding against free atoms). It found 6 forms that the first hadn't, and missed 3. With a denser mesh (and a metal one layer thicker) or a wider sheet, the binding per atom of 12 clusters of four against free atoms moved by at most 0.09 eV (2%). Heaped less flat moved by at most 0.11 eV (10% of its mean size), but for one case whose new search missed the lowest heap, by 2.0 eV.", "energies_eV": {"binding per atom, against lone adatoms": {"r²SCAN+rVV10": 1.01, "RPBE": 1.08, "PBEsol": 1.18}, "binding of the last atom, against a lone adatom": {"r²SCAN+rVV10": 2.03, "RPBE": 2.16, "PBEsol": 2.37}, "energy per atom over the bulk metal": {"r²SCAN+rVV10": 2.48, "RPBE": 2.42, "PBEsol": 2.46}, "binding per atom, against free atoms": {"r²SCAN+rVV10": 5.83, "RPBE": 5.06, "PBEsol": 6.47}}, "agreement_on_the_sign": {"binding per atom, against lone adatoms": "all 3 methods agree"}, "forms_not_found": {"heaped": "The potentials' search gave no heaped structure, so DFT tried none."}, "structures_in_r²SCAN+rVV10": {"surface_cell_ang": [[11.67, 0.0], [0.0, 11.67]], "flat": {"shape": "a line", "raised_atoms": 0, "distances_between_neighbours_ang": [2.48], "each_atom's_nearest_in_the_slab_ang": ["N 2.01", "N 2.01"], "heights_over_the_clean_slab's_highest_atom_but_H_ang": [1.92, 1.92], "largest_move_of_a_slab_atom_but_H_ang": 0.18, "bader_charge_e": -0.16, "atoms'_Hirshfeld_moments_muB": [0.3, 0.3], "moment_of_the_cell_muB": 0.9, "work_function_eV": 2.95, "binding_within_the_cluster_lifted_off_and_frozen_eV": 3.5, "binding_of_that_frozen_cluster_to_the_slab_eV": 8.15, "distance_to_its_periodic_image_ang": 9.7, "atoms_from_its_middle_ang": ["Ta -1.03 0.69 0.00", "Ta 1.03 -0.69 0.00"], "nearest_slab_atoms_ang": ["N 1.32 -0.88 -1.98", "N -1.32 0.88 -1.98", "Zr 0.99 1.47 -1.97", "Zr -0.99 -1.47 -1.97", "Zr 1.80 -3.17 -1.96", "Zr -1.80 3.17 -1.96", "Zr -3.63 0.44 -1.96", "Zr 3.63 -0.44 -1.96"]}}, "lone_adatom": {"binding_against_the_free_atom_eV": {"r²SCAN+rVV10": 4.81, "RPBE": 3.98, "PBEsol": 5.29}, "in_r²SCAN+rVV10": {"each_atom's_nearest_in_the_slab_ang": ["N 1.95"], "heights_over_the_clean_slab's_highest_atom_but_H_ang": [1.81], "largest_move_of_a_slab_atom_but_H_ang": 0.13, "bader_charge_e": -0.22, "atoms'_Hirshfeld_moments_muB": [0.0], "moment_of_the_cell_muB": 0.0, "work_function_eV": 2.49}}, "free_atom's_unpaired_electrons": {"r²SCAN+rVV10": 3.0, "RPBE": 3.0, "PBEsol": 3.0}, "bulk_metal_cohesive_energy_eV": {"r²SCAN+rVV10": 8.3, "RPBE": 7.48, "PBEsol": 8.93}, "clean_slab_in_r²SCAN+rVV10": {"work_function_eV": 2.29}, "run_times": ["relaxations with a learned potential, and not DFT, 4 runs (105 to 106 atoms): 1 to 7 s each on one shared H100.", "search for a cluster's structures on the learned potential PET-MAD-S v1.6.0, 2 runs (105 to 106 atoms): 210 to 324 s each on 8 vCPUs (AMD EPYC, Intel Xeon).", "search for a cluster's structures on the learned potential PET-OMat-S v1.0.0, 2 runs (105 to 106 atoms): 144 to 323 s each on 8 vCPUs (AMD EPYC).", "r²SCAN+rVV10 points of a first look at a cluster, in the DFT code, 2 runs (105 to 106 atoms): 414 to 610 s each on 8 vCPUs (Intel Xeon).", "r²SCAN+rVV10 points of a first look at a cluster (first steps chosen on PET-MAD-S v1.6.0, corrected to them), in the DFT code, 2 runs (105 to 106 atoms): 275 to 379 s each on 8 vCPUs (Intel Xeon).", "r²SCAN+rVV10 points of a first look at a cluster (first steps chosen on PET-OMat-S v1.0.0, corrected to them), in the DFT code, 2 runs (105 to 106 atoms): 151 to 195 s each on 8 vCPUs (AMD EPYC).", "r²SCAN+rVV10 points that relax a cluster, with the search for lower states (first steps chosen on PET-OMat-S v1.0.0, corrected to them), in the DFT code (106 atoms): 1,875 s on 32 vCPUs (AMD EPYC).", "RPBE points that relax a cluster, with the search for lower states (first steps chosen on PET-OMat-S v1.0.0, corrected to them), in the DFT code (106 atoms): 944 s on 32 vCPUs (AMD EPYC 9755).", "PBEsol points that relax a cluster, with the search for lower states (first steps chosen on PET-OMat-S v1.0.0, corrected to them), in the DFT code (106 atoms): 888 s on 32 vCPUs (AMD EPYC).", "r²SCAN+rVV10 single points of a cluster lifted off its slab, with the search for lower states, in the DFT code (2 atoms): 79 s on 8 vCPUs (AMD EPYC).", "r²SCAN+rVV10 relaxation of a clean slab (104 atoms): 687 s on 16 vCPUs (AMD EPYC).", "test of whether clusters break a slab's bonds, on the learned potential PET-MAD-S v1.6.0 (108 atoms): 107 s on 4 vCPUs (Intel Xeon).", "test of whether clusters break a slab's bonds, on the learned potential PET-OMat-S v1.0.0 (108 atoms): 123 s on 4 vCPUs (AMD EPYC).", "drawing of a cluster's random starts, 14 runs (105 to 110 atoms): 3 to 4 s each on 4 vCPUs (AMD EPYC, Intel Xeon).", "r²SCAN+rVV10 points that relax a cluster, with the search for lower states (first steps chosen on PET-MAD-S v1.6.0, corrected to them), in the DFT code (105 atoms): 2,051 s on 32 vCPUs (AMD EPYC).", "RPBE relaxation of a clean slab, 2 runs (104 atoms): 42 to 784 s each on 16 vCPUs (AMD EPYC).", "RPBE points that relax a cluster, with the search for lower states (first steps chosen on PET-MAD-S v1.6.0, corrected to them), in the DFT code (105 atoms): 851 s on 32 vCPUs (Intel Xeon).", "PBEsol relaxation of a clean slab, 2 runs (104 atoms): 45 to 915 s each on 16 vCPUs (AMD EPYC).", "PBEsol points that relax a cluster, with the search for lower states (first steps chosen on PET-MAD-S v1.6.0, corrected to them), in the DFT code (105 atoms): 844 s on 32 vCPUs (AMD EPYC).", "r²SCAN+rVV10 single point of a clean slab, with the search for lower states, in the DFT code (104 atoms): 641 s on 16 vCPUs (AMD EPYC).", "r²SCAN+rVV10 states of a free atom in the DFT code (1 atoms): 64 s on 8 vCPUs (AMD EPYC).", "r²SCAN+rVV10 relaxation of a bulk metal in the DFT code (1 atoms): 15 s on 8 vCPUs (AMD EPYC).", "RPBE single point of a clean slab, with the search for lower states, in the DFT code (104 atoms): 380 s on 16 vCPUs (AMD EPYC).", "RPBE states of a free atom in the DFT code (1 atoms): 22 s on 8 vCPUs (AMD EPYC).", "RPBE relaxation of a bulk metal in the DFT code (1 atoms): 14 s on 8 vCPUs (AMD EPYC).", "PBEsol single point of a clean slab, with the search for lower states, in the DFT code (104 atoms): 379 s on 16 vCPUs (AMD EPYC).", "PBEsol states of a free atom in the DFT code (1 atoms): 22 s on 8 vCPUs (AMD EPYC).", "PBEsol relaxation of a bulk metal in the DFT code (1 atoms): 12 s on 8 vCPUs (AMD EPYC)."]}